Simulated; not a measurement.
{"reaction": "Rh(EtCp)(chd) + N2H4 → Rh(NH2NH)(chd) + EtCpH", "what": "Protolysis in the gas: the NH2NH of N2H4 takes the place of EtCp on Rh, and that leaves with its H.", "abbreviations": {"EtCpH": "1-ethylcyclopentadiene, C7H10", "EtCp": "ethylcyclopentadienyl, C7H9", "chd": "1,3-cyclohexadiene, C6H8"}, "about": "One reaction of two uncharged molecules in the gas. The first is a precursor for atomic layer or chemical vapour deposition, a fragment of one or the product of its earlier exchanges, and the other a co-reactant, etchant, by-product or radical that it may meet. Such reactions run where doses overlap, and are only analogues of those on a surface. The reaction was listed by rule, so the same pair may react faster in another way, and its molecules may never have been made. Each is taken as a monomer, though some, such as BH3 and many of Al's, dimerise. Formulas show which atoms are joined, and no multiple bonds.", "method": {"program": "PySCF 2.15.1, in Gaussian basis sets with density fitting. Elements beyond Kr have scalar-relativistic core potentials, and lighter ones no relativity.", "search": "The learned potential OrbMol-v2 searched each molecule's shapes, conformers and spins. It sought the path from random guesses with the bonds half made, and by drawing the free molecules together, and followed each saddle down on both sides. Isomers of one complex are taken to interconvert freely.", "structures": "The lowest few forms of each molecule and the lowest path's saddles were relaxed in ωB97X-D3(BJ), in def2-TZVP with def2-SVP on C and H. So were that path's intermediates, and the reactants' complex and the deepest one where the potential binds them by over 34 kJ/mol, in one whole spin. That functional also gave the harmonic vibrations (by finite differences), the dipoles, the Mayer bond orders and the Hirshfeld charges, whose free atoms are spherical, spin-restricted Hartree–Fock ones.", "energies": "Single points on those structures in def2-TZVPD, with no counterpoise correction. ωB97M-V is the main method, and each molecule has the spin that is lowest in it. Open shells are unrestricted, and so is a singlet saddle, pair's complex or molecule with a partly filled d shell, where ωB97X-D3(BJ) finds that lower. Those states were tested for stability only in that functional, from which the others start. The d⁰ molecules of Cr, Ru and Os were tested too, unless a doubt says otherwise, but are taken as open shells only where all four functionals prefer that by 8 kJ/mol or more, since exact exchange favours it. Other singlet molecules are restricted and untested. r²SCAN has no exact exchange, and usually puts barriers too low. Spin–orbit coupling is left out, but for the levels of free O, OH and halogen atoms, which are from separate first-order PBE0 runs in our DFT code.", "thermal_terms": "Ideal gases at 1 bar, of rigid rotors with unscaled harmonic vibrations, each in one conformer. The entropy of modes under about 100 cm⁻¹ is damped by Grimme's formula. All the methods share these terms.", "rates": "Transition-state theory from the free reactants over each saddle, with Eckart's tunnelling. That is in series with their meeting, as hard spheres 5 Å across, and with the products' parting, by detailed balance with such a meeting (or for a single product, with its falling apart at kT/h). They're forward rates, in the limit of high pressure, with any complex in a steady state. An error of 10 kJ/mol changes one eightfold at 300 °C. The shared entropies' error can be tenfold too, and isn't in the spread."}, "known_errors": ["Against measurements on small molecules, ωB97M-V missed three of our five marks. Its reaction enthalpies are off by 7 kJ/mol on average (8%) in 27 cases with no transition metal, which passed, and by 20 (24%) in 14 with one, which missed. Its 16 rates of abstraction are off threefold on average, which passed. Its 12 other rates are off twentyfold, and their changes between like cases by 106%, which missed. The worst are its only two of transition metals: Ti(NMe2)4 with NH3 is ten million times too slow, for no known reason, and Fe(CO)4 with H2, which changes spin, 20,000 times too fast. Its 20 activation energies are off by 7 kJ/mol (42%), which missed. In that order CCSD(T), which lacks that Ti case, is off by 6%, 16%, elevenfold, eightfold and 21%. Four more cases have no calculated rate. Nearly all the rates are of silanes and germanes, and none is of Mo, W, Ru, Rh or Ir, nor of an exchange between centres, a silylation, an addition to an oxo or a transfer of O.", "In 47 random cases with a rate, most of them small, a separate search from other random starts gave one over ten times higher in 1 (2%), by 300,000 times, and over ten times lower in 2.", "DFT refines only the potential's lowest saddle for a stage, unless that fails. "], "molecules": {"Rh(EtCp)(chd)": {"spin": "singlet", "reacting_bonds": ["Rh–C 2.21 Å, order 0.38; summed over that group's 5 donor atoms, 1.84"], "charges_e": ["Rh +0.33"], "dipole_D": 0.2, "symmetry_number": 1}, "N2H4": {"spin": "singlet", "reacting_bonds": ["H–N 1.02 Å, order 0.99"], "dipole_D": 2.04, "symmetry_number": 2}, "Rh(NH2NH)(chd)": {"spin": "singlet", "reacting_bonds": ["Rh–N 1.99 Å, order 0.76; summed over that group's 2 donor atoms, 1.22"], "charges_e": ["Rh +0.24"], "dipole_D": 2.43, "symmetry_number": 1}, "EtCpH": {"spin": "singlet", "reacting_bonds": ["H–C 1.11 Å, order 0.92"], "dipole_D": 0.76, "symmetry_number": 1}}, "reaction_enthalpy_at_298_K_kJ_mol": {"ωB97M-V": 150.4, "PW6B95-D3(BJ)": 149.1, "PBE0-D3(BJ)": 146.6, "r²SCAN-D4": 133.2, "range": "17.2 kJ/mol, 12% of their mean size", "signs": "agree"}, "of_which_zero_point_kJ_mol": -3.1, "reaction_entropy_at_298_K_J_mol_K": 25.6, "ωB97M-V_reaction_free_energy_at_1_bar_kJ_mol": {"100 °C": 140.6, "200 °C": 137.7, "300 °C": 134.7, "400 °C": 131.6}, "paths": [{"whole_spin": "singlet", "tries": 232, "path": "The lowest found. A lower one may exist.", "stages": [{"saddle_between": "the reactants' complex and the products' complex, by descents on the potential, whose saddle is like this one", "imaginary_mode_cm-1": "507i", "enthalpy_over_the_free_reactants_at_298_K_kJ_mol": {"ωB97M-V": 161.3, "PW6B95-D3(BJ)": 162.4, "PBE0-D3(BJ)": 148.6, "r²SCAN-D4": 129.4, "range": "33.0 kJ/mol, 22% of their mean size", "signs": "agree"}, "of_which_zero_point_kJ_mol": -9.9, "entropy_at_298_K_J_mol_K": -161.2, "parting": ["Rh–C 2.37 Å, order 0.34; summed over that group's 5 donor atoms, 0.58", "H–N 1.61 Å, order 0.20"], "forming": ["Rh–N 2.04 Å, order 0.62; summed over that group's 2 donor atoms, 0.68", "H–C 1.21 Å, order 0.68"], "charge_on_the_first_reactants_atoms_e": 0.14, "structure_Å": "Rh 0.00 0.00 0.00; C -1.95 -1.72 2.47; H -2.54 -2.64 2.62; H -2.32 -0.97 3.18; H -2.13 -1.35 1.45; C -0.46 -1.99 2.68; H -0.11 -2.77 1.97; H -0.30 -2.41 3.69; C 0.41 -0.77 2.53; C 1.52 -0.63 1.70; H 1.99 -1.45 1.15; C 2.16 0.65 2.00; H 3.05 1.04 1.49; C 1.44 1.28 2.97; H 1.64 2.28 3.37; C 0.24 0.48 3.27; H -0.21 0.47 4.28; C 1.02 -0.85 -1.63; H 2.11 -0.78 -1.66; C 0.19 0.27 -2.04; H 0.64 1.19 -2.41; C -1.19 0.14 -1.75; H -1.80 1.04 -1.90; C -1.91 -1.19 -1.89; H -2.21 -1.34 -2.94; H -2.85 -1.13 -1.32; C -1.05 -2.36 -1.38; H -1.51 -2.83 -0.51; H -0.96 -3.15 -2.15; C 0.34 -1.90 -0.99; H 0.96 -2.65 -0.49; N -2.41 1.61 0.91; H -2.82 0.99 1.60; H -2.72 1.26 0.01; N -0.98 1.47 1.03; H -0.60 2.39 0.82; H -0.51 1.05 2.50"}], "lowest_complexes_found": [{"what": "the products' complex", "enthalpy_over_the_free_reactants_at_298_K_kJ_mol": {"ωB97M-V": 111.4, "PW6B95-D3(BJ)": 115.3, "PBE0-D3(BJ)": 97.1, "r²SCAN-D4": 71.5, "range": "43.8 kJ/mol, 44% of their mean size", "signs": "agree"}, "entropy_at_298_K_J_mol_K": -180.4, "parting": ["Rh–C 2.23 Å, order 0.49; summed over that group's 5 donor atoms, 1.00", "H–N 2.39 Å, order 0.00"], "forming": ["Rh–N 2.04 Å, order 0.47; summed over that group's 2 donor atoms, 1.10", "H–C 1.10 Å, order 0.89"], "charge_on_the_first_reactants_atoms_e": 0.04}]}], "rates": {"°C": [100, 200, 300, 400], "log10_rate_constant_cm3_per_molecule_and_s": {"ωB97M-V": [-37.4, -32.6, -29.4, -27.1], "PW6B95-D3(BJ)": [-37.6, -32.7, -29.5, -27.2], "PBE0-D3(BJ)": [-35.8, -31.2, -28.3, -26.2], "r²SCAN-D4": [-33.0, -29.1, -26.5, -24.7], "range": [4.6, 3.6, 3.0, 2.5]}, "ωB97M-V_log10_chance_per_collision": [-28.1, -23.2, -20.1, -17.9], "ωB97M-V_limited_at_300_°C_by": "a saddle", "ωB97M-V_tunnelling_factor_at_the_highest_saddle": [1.2, 1.1, 1.1, 1.0]}, "run_times": ["search over shapes, conformers and spins, with the learned potential OrbMol-v2 (31 atoms): 333 s on 16 vCPUs (AMD EPYC).", "ωB97X-D3(BJ) relaxations and vibrations, and single points in four functionals, in PySCF (31 atoms): 4,658 s on 16 vCPUs (AMD EPYC).", "search over shapes, conformers and spins, with the learned potential OrbMol-v2, 3 runs (6 to 20 atoms): 16 to 92 s each on 4 vCPUs (AMD EPYC).", "ωB97X-D3(BJ) relaxations and vibrations, and single points in four functionals, in PySCF, 2 runs (6 to 17 atoms): 35 to 633 s each on 4 vCPUs (AMD EPYC).", "ωB97X-D3(BJ) relaxations and vibrations, and single points in four functionals, in PySCF (20 atoms): 1,563 s on 8 vCPUs (AMD EPYC).", "search for a reaction's path, with the learned potential OrbMol-v2, 2 runs (37 atoms): 3,202 to 3,746 s each on 16 vCPUs (AMD EPYC).", "ωB97X-D3(BJ) saddle search and vibrations, and single points in four functionals, in PySCF (37 atoms): 7,061 s on 16 vCPUs (AMD EPYC).", "ωB97X-D3(BJ) relaxation of a complex, its vibrations, and single points in four functionals, in PySCF (37 atoms): 9,912 s on 16 vCPUs (AMD EPYC)."]}